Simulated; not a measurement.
{"formula": "La5Al2As", "space_group": "I4/mcm", "property": "magnetic ground state among collinear orders", "method": {"name": "r²SCAN", "program": "dft", "known_error": "On metals with no moment on V to Ni or in an f shell in our tests, it told rightly whether a magnet has a net moment or is an antiferromagnet in 4 of 7, gave moments to 7 of 18 that have no magnetic order, and made weak magnets' moments several times too large. Its competing phases and elements may have used any of our builds. Put on one zero, their energies agreed within 0.13 meV per atom in nine of ten, but about one magnetic run in fifty ended in another state."}, "notes": ["The moments are spins alone, and a site's is that within a sphere whose radius is about 0.4 of its atom's shortest bond.", "A label such as La1 counts that element's sites, in the structure's order.", "The polarisation is averaged over about 0.1 eV."], "caution": "Some of these results are doubtful; see the notes after them.", "structure": {"cell": {"a": 8.584, "c": 12.818}, "sites": [["La", "4c", 0, 0, 0], ["La", "16l", 0.172, 0.672, 0.1542], ["Al", "8h", 0.3809, 0.8809, 0], ["As", "4a", 0, 0, 0.25]], "relaxed_in": "r²SCAN", "starting_structure": "a guess, made by putting other elements into a known structure and scaling its cell"}, "values": {"magnetic_order": "ferromagnetic", "kind_of_order_is_decided_in_this_method": false, "net_moment_μB_per_formula_unit": 0.25, "magnetisation_T": 0.012, "site_moments_μB": {"La1": -0.05, "La2": 0.03}, "spin_polarisation_at_fermi_level_percent": 2, "list_of_orders": [{"order": "parallel spins", "energy_meV_per_magnetic_atom": 0}, {"order": "no moments", "energy_meV_per_magnetic_atom": 2.9}]}, "ground_state": {"method": "r²SCAN", "program": "dft", "energy_above_hull_meV_per_atom": 76}, "notes_on_the_results": {"notes": ["By their coarse meshes of k-points, the list's energies can be several meV off.", "The magnetic order is undecided, since the lowest states are too close to rank with confidence. The values are for one of them. DFT often gives a metal weak moments that the real one lacks, so this one's may not be real.", "This is the lowest state found from seven collinear starts. The list's distances and energies, per La, are from rougher runs with fewer k-points, on the structure relaxed from parallel spins. With the two compared states relaxed and with the full k-points, the best other state lies 1.5 meV per La higher."]}}